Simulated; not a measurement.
{"formula": "Cm2BrCl5", "space_group": "Pm", "property": "magnetic ground state among collinear orders", "method": {"name": "r²SCAN+rVV10", "program": "dft", "known_error": "On compounds of Ce, Yb and the actinides in our tests, it told rightly whether a magnet has a net moment or is an antiferromagnet in 29 of 41, and gave moments to 30 of 43 that have no magnetic order."}, "notes": ["The moments are spins alone, and a site's is that within a sphere whose radius is about 0.4 of its atom's shortest bond.", "A label such as Cm1 counts that element's sites, in the structure's order.", "The values with spin–orbit coupling rest on a further run, with no atom moved and the spins started along c. All the others leave it out.", "Nearly all the compounds of Cm from which the hull is built are copies of like elements' compounds, so a missing competing phase is likelier than usual.", "The gap of a halide in r²SCAN+rVV10 is typically 25 to 35% too narrow, by our tests.", "With spin–orbit coupling a gap in r²SCAN+rVV10 is usually too narrow, so it needn't be nearer the real one than the gap without."], "caution": "Some of these results are doubtful; see the notes after them.", "structure": {"cell": {"a": 7.325, "b": 4.205, "c": 7.47, "beta": 118.48}, "sites": [["Cm", "1a", 0, 0, 0], ["Cm", "1b", 0.3371, 0.5, 0.6679], ["Br", "1a", 0.3919, 0, 0.4121], ["Cl", "1a", 0.0597, 0, 0.6338], ["Cl", "1a", 0.5797, 0, 0.942], ["Cl", "1b", 0.2744, 0.5, 0.0191], ["Cl", "1b", 0.7642, 0.5, 0.7334], ["Cl", "1b", 0.9728, 0.5, 0.2488]], "relaxed_in": "r²SCAN+rVV10", "starting_structure": "a guess, made by putting other elements into another crystal's structure, with its cell estimated from like compounds, by learned potentials and a fit to DFT's volumes"}, "values": {"magnetic_order": "antiferromagnetic", "kind_of_order_is_decided_in_this_method": true, "net_moment_μB_per_formula_unit": 0.0, "site_moments_μB": {"Cm1": [6.76, -6.76], "Cm2": [6.76, -6.76]}, "with_spin_orbit": {"sizes_of_spin_moments_μB": {"Cm": 6.59}}, "without_it_on_the_same_k_points": {"sizes_of_spin_moments_μB": {"Cm": 6.76}}, "list_of_orders": [{"order": "the ground state's order (spins opposed in all of the Cm1–Cm1 pairs at 4.21 Å, half of the Cm1–Cm2 pairs at 4.75 Å, half at 4.86 Å, all of the Cm1–Cm1 pairs at 7.33 Å and all at 7.47 Å)", "energy_meV_per_magnetic_atom": -1.0}, {"order": "spins opposed in all of the Cm1–Cm1 pairs at 4.21 Å, half of the Cm1–Cm2 pairs at 4.75 Å, half at 4.86 Å, none of the Cm1–Cm1 pairs at 7.33 Å and all at 7.47 Å", "energy_meV_per_magnetic_atom": -1.0}, {"order": "spins opposed in all of the Cm1–Cm1 pairs at 4.21 Å, half of the Cm1–Cm2 pairs at 4.75 Å, half at 4.86 Å, all of the Cm1–Cm1 pairs at 7.33 Å and none at 7.47 Å", "energy_meV_per_magnetic_atom": -0.9}, {"order": "parallel spins", "energy_meV_per_magnetic_atom": 0}]}, "ground_state": {"method": "r²SCAN+rVV10", "program": "dft", "energy_above_hull_meV_per_atom": 4}, "notes_on_the_results": {"notes": ["By their coarse meshes of k-points, the list's energies can be several meV off.", "Spins are opposed in all of the Cm1–Cm1 pairs at 4.21 Å and in all of the Cm2–Cm2 pairs at 4.21 Å. The spins form alternating (1 1 −1) layers, 3.5 Å apart.", "This is the lowest state found from 12 collinear starts. The list's distances and energies, per Cm, are from rougher runs with fewer k-points, on the structure relaxed from parallel spins. With the full k-points, and relaxed only where that promised a gain, this state lies 1.0 meV per Cm below parallel spins. Relaxing this order promised next to no gain, so its structure is the one to which the parallel start relaxed. The list leaves out further states, from −0.9 up."]}}